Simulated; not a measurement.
{"series": "Core-level shifts of N in rhombohedral LaAlO₃", "what_changes": "its site, its partner and the charge", "about": "These values are gathered from the members' own records, and the series may have further members that aren't given here. A pair of members is compared in the methods that have both. The methods disagree on it if two put it in opposite orders, each by more than any stated margin, and it's otherwise too close to tell if one is within that margin. Signs are counted likewise. A percentage is null where the mean size is within the margin. Agreement between methods doesn't show that they're right.", "quantities": [{"quantity": "its N 1s shift, against the line of N_O(-1) in the same crystal, in eV", "methods_and_checks": ["Each is a ΔSCF shift in VASP, with a whole core hole, on r²SCAN's structure in a cell of 160 sites, and is positive for a higher binding energy. A small v is a vacancy. This method missed its lab check: r²SCAN's shifts of hosts' atoms were a mean 56% off those measured for the same bonds at surfaces, at interfaces and in films, mostly too large at charged defects and too small at neutral ones, and its shifts of guests were 89% off. That of Si–H in silicon had the wrong sign, and no metal's line was checked."], "members": [{"member": "Ca_La–N_O(+2)", "note": "The N has 2 O at 1.51 Å, 1 Al at 1.84 Å, 1 Ca at 2.29 Å and 3 La at 3.17 to 3.24 Å.", "r²SCAN": 6.57, "HSE06": 6.72, "PBEsol": 6.16}, {"member": "F_O–N_O(0)", "note": "The N has 2 Al at 1.88 to 1.91 Å and 4 La at 2.52 to 2.76 Å.", "r²SCAN": 0.22, "HSE06": 0.23, "PBEsol": 0.21}, {"member": "Hf_Al–N_O(+2)", "note": "The N has 1 O at 1.55 Å, 1 Al at 1.91 Å, 1 Hf at 2.13 Å and 4 La at 2.48 to 3.31 Å.", "r²SCAN": 3.74, "HSE06": 3.81, "PBEsol": 3.53}, {"member": "Hf_Al–N_O(0)", "note": "The N has 1 Al at 1.86 Å, 1 Hf at 1.98 Å and 4 La at 2.51 to 2.91 Å.", "r²SCAN": 0.44, "HSE06": 0.48, "PBEsol": 0.41}, {"member": "Mg_Al–N_O(+2)", "note": "The N has 2 O at 1.46 to 1.51 Å, 1 Al at 1.84 Å and 2 La at 2.42 to 2.66 Å.", "r²SCAN": 6.75, "HSE06": 6.88, "PBEsol": 6.35}, {"member": "N_O(+3)", "note": "The N has 2 O at 1.46 to 1.51 Å, 1 Al at 1.83 Å and 2 La at 2.41 to 2.66 Å.", "r²SCAN": 6.8, "HSE06": 6.93, "PBEsol": 6.4}, {"member": "N_O–H_i(0)", "note": "The N has 1 H at 1.01 Å, 2 Al at 1.96 Å and 4 La at 2.49 to 3.00 Å.", "r²SCAN": 1.86, "HSE06": 1.85, "PBEsol": 1.67}, {"member": "N_O–N_O(0), its first N", "note": "The N has 1 N at 1.67 Å, 2 Al at 1.89 to 2.10 Å and 4 La at 2.50 to 2.99 Å.", "r²SCAN": 2.22, "HSE06": 2.23, "PBEsol": 2.14}, {"member": "N_O–N_O(0), its second N", "note": "The N has 1 N at 1.67 Å, 1 Al at 1.86 Å and 4 La at 2.35 to 3.25 Å.", "r²SCAN": 2.06, "HSE06": 2.06, "PBEsol": 1.98}, {"member": "N_O–Si_Al(0)", "note": "The N has 1 Si at 1.79 Å, 1 Al at 1.95 Å and 4 La at 2.52 to 2.77 Å.", "r²SCAN": 0.55, "HSE06": 0.55, "PBEsol": 0.52}, {"member": "N_O–Sr_La(+2)", "note": "The N has 2 O at 1.46 to 1.52 Å, 1 Al at 1.83 Å, 1 La at 2.40 Å and 1 Sr at 2.64 Å.", "r²SCAN": 6.61, "HSE06": 6.73, "PBEsol": 6.22}, {"member": "N_O–v_O(+1)", "note": "The N has 2 Al at 1.86 to 1.95 Å and 4 La at 2.56 to 2.75 Å.", "r²SCAN": 0.58, "HSE06": 0.61, "PBEsol": 0.56}, {"member": "N_O–v_O(+3)", "note": "The N has 1 O at 1.64 Å, 2 Al at 1.87 to 2.21 Å and 4 La at 2.61 to 3.00 Å.", "r²SCAN": 3.82, "HSE06": 3.99, "PBEsol": 3.55}, {"member": "N_O–v_O(-1)", "note": "The N has 2 Al at 1.89 to 1.91 Å and 4 La at 2.51 to 2.71 Å.", "r²SCAN": 0.1, "HSE06": 0.09, "PBEsol": 0.11}], "agreement": {"margin": 0.1, "all methods": {"on_each_member's_sign": {"agree": 13, "disagree": 0, "too_close_to_tell": 1}, "on_each_pair's_order": {"agree": 85, "disagree": 0, "too_close_to_tell": 6}}, "HSE06 against r²SCAN": {"on_each_member's_sign": {"agree": 13, "disagree": 0, "too_close_to_tell": 1}, "on_each_pair's_order": {"agree": 86, "disagree": 0, "too_close_to_tell": 5}, "mean_difference": 0.06, "mean_absolute_difference_as_percent_of_the_mean_size": 2.1, "mean_absolute_difference_in_changes_between_members_as_percent_of_their_mean_size": 2.5}, "PBEsol against r²SCAN": {"on_each_member's_sign": {"agree": 13, "disagree": 0, "too_close_to_tell": 1}, "on_each_pair's_order": {"agree": 86, "disagree": 0, "too_close_to_tell": 5}, "mean_difference": -0.179, "mean_absolute_difference_as_percent_of_the_mean_size": 6.0, "mean_absolute_difference_in_changes_between_members_as_percent_of_their_mean_size": 6.2}}}]}